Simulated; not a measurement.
{"property": "how strain changes a point defect's energies", "host": "silicon", "formula": "Si", "defect": "a vacancy of Si paired with a vacancy of Si", "symbol": "v_Si–v_Si", "method": "Plane-wave PAW DFT, in a supercell of 256 sites with one k-point away from Γ, Gaussian smearing of 0.01 eV and no symmetry, at 0 K and without vibrations, dispersion or spin–orbit coupling. Each charge starts from its own lowest site, structure and spin, which a search of many sites, rebonded shapes and random moves had found in r²SCAN and HSE06, without strain and with an older build. Other low shapes or spins were tried again here, and any that came lower was taken. HSE06 relaxed the atoms to 0.005 eV/Å without strain, and to 0.01 at each strain of the series. DD-r²SCAN and r²SCAN each moved the atoms again, without strain. Each method has its own lattice and elastic constants, and its cutoff's middle is 390 eV in HSE06, 450 eV in DD-r²SCAN and 450 eV in r²SCAN. DD-r²SCAN is a dielectric-dependent global hybrid on r²SCAN, whose 8.5% of exact exchange is the inverse of r²SCAN's optical permittivity. G₀W₀ gives only the slope of the host's gap, on r²SCAN's orbitals and lattice and among 6×6×6 k-points, and warned that its gap or screening isn't converged. Each relaxed cell was searched for lower electronic states, with an open shell's net spin held. A strained one starts from the unstrained structure and magnetic order, so another form may come lower under strain. Dipoles come from the stress less the perfect supercell's, averaged over the defect's own symmetry. Charged formation energies have Kumagai and Oba's correction, with r²SCAN's static permittivity and its slope in the strain. Their dipoles take the band edge's own slope, in place of the program's estimated offset.", "known_error": "Against measurements, and as a share of their mean size, HSE06 missed the volumes of 12 dopants in Si, Ge, GaAs and diamond by 20% on average, the pressure shifts of 16 levels in Si, Ge, GaAs and InP by 19%, and the traceless dipoles of 6 defects in Si and diamond by 26%, with every clear sign right. Most of those levels' shifts are largely the band's own. No other host was checked, and so no oxide or nitride.", "definitions": "Strain and stress are positive in tension. The conventional cell's a lies along x and its b in the plane of x and y, and tensors are listed as xx, yy, zz, yz, xz and xy. The elastic dipole is minus the formation energy's slope in the strain, with the atoms' chemical potentials fixed. The relaxation volume is that energy's slope in the pressure, where 1 Å³ is 6.24 meV/GPa. It's the crystal's change of volume at a fixed number of sites. An atom's listed neighbours are only its nearest, and may leave out bonds that are over about a tenth longer. So these volumes and the series leave out the new site that a vacancy's atom may take elsewhere, which its formation volume and enthalpy would include. A charged defect's values depend on where its electrons go, and have the Fermi level tied to the valence band's top unless they name the conduction band. Where a strain splits either edge, dipoles and slopes take its mean, while the series takes the highest valence state and the lowest conduction one. Under biaxial strain the crystal is a film on the named plane with a free face, and under uniaxial stress a bar along the named direction with free sides, both by linear elasticity. Slopes are for the printed orientation under each equivalent plane or direction. The series takes at each sign the one that lowers the energy most, as if the defect could turn. Each charge is oriented and turned by itself, so the difference of two charges' printed slopes needn't be a level's.", "notes": ["At the charge 0: Another spin lay close in the search, so the spin is uncertain.", "At the charge -1: Another spin lay close in the search, so the spin is uncertain.", "By the search it can also take the charge -2, at which it wasn't strained."], "host_crystal": {"space_group": "Fd-3m", "a_b_c_Å": {"HSE06": [5.439, 5.439, 5.439], "DD-r²SCAN": [5.438, 5.438, 5.438], "r²SCAN": [5.444, 5.444, 5.444]}, "volume_per_atom_Å3": {"HSE06": 20.11, "DD-r²SCAN": 20.1, "r²SCAN": 20.17}, "bulk_modulus_GPa": {"HSE06": 98, "DD-r²SCAN": 99, "r²SCAN": 97}, "elastic_constants_in_HSE06_GPa": {"C11": 169, "C12": 63, "C44": 81}, "band_gap_eV": {"HSE06": 1.14, "DD-r²SCAN": 1.13, "r²SCAN": 0.77}, "gap_under_pressure_meV_per_GPa": {"HSE06": -17.8, "DD-r²SCAN": -17.0, "r²SCAN": -17.7, "G₀W₀": -15.4}, "dipole_to_add_per_unit_charge_for_the_conduction_band_in_HSE06_eV": [-1.7, -1.7, -1.7, 0.0, 0.0, 0.0]}, "states": [{"charge": 1, "net_spin_μB": 1, "structure_in_HSE06": {"point_group_within_0.04_Å": "m", "in_words": "A site of Si, which in the perfect crystal has 4 neighbours at a mean 2.35 Å, is empty, with 2 Si at 2.00 Å and 1 Si at 2.43 Å from its middle. A site of Si, which in the perfect crystal has 4 neighbours at a mean 2.35 Å, is empty, with 2 Si at 2.04 Å and 1 Si at 2.61 Å from its middle. The host's other largest moves are Si by 0.47 Å, Si by 0.47 Å, Si by 0.42 Å and Si by 0.42 Å. The largest moments, in μB, are 0.43 on Si and 0.11 on Si.", "nearest_atoms_Å": ["Si 0.33 -2.05 1.73", "Si -1.73 -2.05 -0.33", "Si -0.36 2.05 -1.77", "Si 1.77 2.05 0.36", "Si -2.09 0.70 2.09", "Si 2.20 -0.80 -2.20"]}, "elastic_dipole_eV": {"HSE06": [-20.2, -4.6, -20.2, -2.6, -16.4, 2.6], "DD-r²SCAN": [-18.8, -4.8, -18.8, -2.9, -15.0, 2.9], "r²SCAN": [-17.6, -5.0, -17.6, -3.1, -14.0, 3.1]}, "relaxation_volume_Å3": {"HSE06": -24.5, "DD-r²SCAN": -22.8, "r²SCAN": -22.2}, "relaxation_volume_with_the_Fermi_level_at_the_conduction_band_Å3": {"HSE06": -27.4, "DD-r²SCAN": -25.6, "r²SCAN": -25.0}, "slopes_of_the_formation_energy": {"meV_per_%_of_biaxial_strain": {"(0 0 1), (1 0 0)": {"HSE06": 99, "DD-r²SCAN": 98, "r²SCAN": 97}, "(0 1 0)": {"HSE06": 369, "DD-r²SCAN": 340, "r²SCAN": 315}}, "meV_per_%_of_strain_under_uniaxial_stress": {"[1 1 0], [0 1 -1]": {"HSE06": 18, "DD-r²SCAN": 14, "r²SCAN": 12}, "[1 -1 0], [0 1 1]": {"HSE06": 74, "DD-r²SCAN": 77, "r²SCAN": 79}, "[1 0 -1]": {"HSE06": -2, "DD-r²SCAN": 0, "r²SCAN": -1}, "[1 0 1]": {"HSE06": 347, "DD-r²SCAN": 319, "r²SCAN": 297}}}}, {"charge": 0, "net_spin_μB": 0, "structure_in_HSE06": {"point_group_within_0.04_Å": "2/m", "in_words": "A site of Si, which in the perfect crystal has 4 neighbours at a mean 2.35 Å, is empty, with 2 Si at 1.99 Å and 1 Si at 2.40 Å from its middle. A second has the same distances. The host's other largest moves are Si by 0.49 Å, Si by 0.49 Å, Si by 0.49 Å and Si by 0.49 Å. The largest moments, in μB, are -0.45 on Si and 0.45 on Si.", "nearest_atoms_Å": ["Si 2.06 -0.32 -1.71", "Si -2.06 -1.71 -0.32", "Si 2.06 1.71 0.32", "Si -2.06 0.32 1.71", "Si -0.69 2.07 -2.07", "Si 0.69 -2.07 2.07"]}, "elastic_dipole_eV": {"HSE06": [-5.1, -23.6, -23.6, -18.1, -0.9, 0.9], "DD-r²SCAN": [-4.3, -22.4, -22.4, -17.6, -0.7, 0.7], "r²SCAN": [-4.8, -21.7, -21.7, -16.7, -0.9, 0.9]}, "relaxation_volume_Å3": {"HSE06": -28.5, "DD-r²SCAN": -26.6, "r²SCAN": -26.6}, "slopes_of_the_formation_energy": {"meV_per_%_of_biaxial_strain": {"(0 0 1), (0 1 0)": {"HSE06": 112, "DD-r²SCAN": 103, "r²SCAN": 106}, "(1 0 0)": {"HSE06": 434, "DD-r²SCAN": 417, "r²SCAN": 398}}, "meV_per_%_of_strain_under_uniaxial_stress": {"[1 1 0], [1 0 -1]": {"HSE06": 43, "DD-r²SCAN": 41, "r²SCAN": 40}, "[1 -1 0], [1 0 1]": {"HSE06": 62, "DD-r²SCAN": 56, "r²SCAN": 59}, "[0 1 1]": {"HSE06": 395, "DD-r²SCAN": 382, "r²SCAN": 364}, "[0 1 -1]": {"HSE06": 10, "DD-r²SCAN": 8, "r²SCAN": 9}}}}, {"charge": -1, "net_spin_μB": 1, "structure_in_HSE06": {"point_group_within_0.04_Å": "m", "in_words": "A site of Si, which in the perfect crystal has 4 neighbours at a mean 2.35 Å, is empty, with 3 Si at 2.09 to 2.15 Å from its middle. A site of Si, which in the perfect crystal has 4 neighbours at a mean 2.35 Å, is empty, with 2 Si at 2.00 Å and 1 Si at 2.35 Å from its middle. The host's other largest moves are Si by 0.44 Å and Si by 0.44 Å. The largest moments, in μB, are -0.41 on Si, 0.34 on Si, 0.30 on Si and 0.29 on Si.", "nearest_atoms_Å": ["Si 2.01 -0.37 -1.74", "Si 2.01 1.74 0.37", "Si -1.95 -1.89 -0.47", "Si -1.95 0.47 1.89", "Si 0.53 -1.94 1.94", "Si -0.67 2.04 -2.04"]}, "elastic_dipole_eV": {"HSE06": [-10.9, -19.4, -19.4, -9.9, -1.5, 1.5], "DD-r²SCAN": [-10.2, -18.3, -18.3, -9.4, -1.3, 1.3], "r²SCAN": [-10.6, -17.8, -17.8, -8.7, -1.4, 1.4]}, "relaxation_volume_Å3": {"HSE06": -27.1, "DD-r²SCAN": -25.2, "r²SCAN": -25.4}, "relaxation_volume_with_the_Fermi_level_at_the_conduction_band_Å3": {"HSE06": -24.3, "DD-r²SCAN": -22.5, "r²SCAN": -22.6}, "slopes_of_the_formation_energy": {"meV_per_%_of_biaxial_strain": {"(0 0 1), (0 1 0)": {"HSE06": 159, "DD-r²SCAN": 150, "r²SCAN": 153}, "(1 0 0)": {"HSE06": 308, "DD-r²SCAN": 291, "r²SCAN": 278}}, "meV_per_%_of_strain_under_uniaxial_stress": {"[1 1 0], [1 0 -1]": {"HSE06": 59, "DD-r²SCAN": 57, "r²SCAN": 57}, "[1 -1 0], [1 0 1]": {"HSE06": 90, "DD-r²SCAN": 84, "r²SCAN": 86}, "[0 1 1]": {"HSE06": 249, "DD-r²SCAN": 237, "r²SCAN": 223}, "[0 1 -1]": {"HSE06": 39, "DD-r²SCAN": 36, "r²SCAN": 38}}}}], "levels": [{"transition": "(+1/0)", "above_the_valence_band_eV": {"HSE06": 0.17, "DD-r²SCAN": 0.15, "r²SCAN": 0.04}, "growth_of_its_distance_from_the_valence_band_meV_per_GPa": {"HSE06": -25, "DD-r²SCAN": -23, "r²SCAN": -27}, "growth_of_its_distance_from_the_conduction_band_meV_per_GPa": {"HSE06": 7, "DD-r²SCAN": 6, "r²SCAN": 10}}, {"transition": "(0/-1)", "above_the_valence_band_eV": {"HSE06": 0.81, "DD-r²SCAN": 0.71, "r²SCAN": 0.49}, "growth_of_its_distance_from_the_valence_band_meV_per_GPa": {"HSE06": 8, "DD-r²SCAN": 8, "r²SCAN": 7}, "growth_of_its_distance_from_the_conduction_band_meV_per_GPa": {"HSE06": -26, "DD-r²SCAN": -25, "r²SCAN": -25}}], "agreement_of_the_methods": "Each of the defect's volumes and slopes has 3 methods. Of the 26 that aren't close to zero, they agree on every sign, and their range is a median 8% of the largest size. They agree on the order of the charges' volumes.", "series_in_HSE06": {"hydrostatic_pressure": {"volume_change_%": [-1.5, 0.0, 1.5], "pressure_GPa": [1.52, 0.0, -1.42], "band_gap_eV": [1.109, 1.136, 1.162], "charge_+1": {"change_in_formation_energy_meV": [-249, 0, 199], "the_same_at_the_conduction_band_meV": [-276, 0, 225], "mean_distance_from_an_empty_site_of_Si_to_its_neighbours_Å": [2.133, 2.186, 2.24]}, "charge_0": {"change_in_formation_energy_meV": [-285, 0, 238], "mean_distance_from_an_empty_site_of_Si_to_its_neighbours_Å": [2.08, 2.127, 2.175]}, "charge_-1": {"change_in_formation_energy_meV": [-277, 0, 224], "mean_distance_from_an_empty_site_of_Si_to_its_neighbours_Å": [2.058, 2.115, 2.17]}, "(+1/0)_above_the_valence_band_eV": [0.134, 0.169, 0.208], "(0/-1)_above_the_valence_band_eV": [0.816, 0.808, 0.794]}, "biaxial_strain_on_(0 0 1)_unless_another_is_named": {"strain_%": [-2.0, -1.0, 0.0, 1.0, 2.0], "stress_GPa": [-3.92, -1.9, 0.0, 1.8, 3.49], "volume_change_per_unit_strain": 1.26, "band_gap_eV": [0.89, 1.015, 1.136, 0.965, 0.799], "rise_of_the_valence_top_beyond_its_mean_slope_meV": [97, 46, 0, 86, 169], "what_spin–orbit_coupling_would_add_to_that_rise_meV": [0, 0, 0, -14, -16], "charge_+1": {"plane": ["(0 1 0)", "(0 1 0)", null, "(0 0 1)", "(0 0 1)"], "change_in_formation_energy_meV": [-814, -368, 0, 153, 249], "the_same_at_the_conduction_band_meV": [-1060, -489, 0, -18, -88], "mean_distance_from_an_empty_site_of_Si_to_its_neighbours_Å": [2.136, 2.155, 2.186, 2.232, 2.276]}, "charge_0": {"plane": ["(1 0 0)", "(1 0 0)", null, "(0 0 1)", "(0 0 1)"], "change_in_formation_energy_meV": [-1015, -471, 0, 83, 117], "mean_distance_from_an_empty_site_of_Si_to_its_neighbours_Å": [2.075, 2.098, 2.127, 2.169, 2.21]}, "charge_-1": {"plane": ["(1 0 0)", "(1 0 0)", null, "(0 0 1)", "(0 0 1)"], "change_in_formation_energy_meV": [-873, -395, 0, 40, 22], "mean_distance_from_an_empty_site_of_Si_to_its_neighbours_Å": [2.042, 2.074, 2.115, 2.162, 2.207]}, "(+1/0)_above_the_valence_band_eV": [-0.032, 0.066, 0.169, 0.099, 0.037], "notes": ["At -2%, (+1/0) lies in the valence band, so the charge +1 isn't stable in the gap there, though the supercell holds it.", "At -2%, (0/-1) lies in the conduction band, so the charge -1 isn't stable in the gap there, though the supercell holds it."], "(0/-1)_above_the_valence_band_eV": [0.95, 0.884, 0.808, 0.765, 0.713]}, "uniaxial_stress_along_[1 1 0]_unless_another_is_named": {"strain_%": [-1.0, 0.0, 1.0], "stress_GPa": [-1.76, 0.0, 1.7], "volume_change_per_unit_strain": 0.59, "band_gap_eV": [1.027, 1.136, 1.048], "rise_of_the_valence_top_beyond_its_mean_slope_meV": [74, 0, 40], "what_spin–orbit_coupling_would_add_to_that_rise_meV": [-13, 0, -5], "charge_+1": {"direction": ["[1 0 1]", null, "[1 0 -1]"], "change_in_formation_energy_meV": [-297, 0, 27], "the_same_at_the_conduction_band_meV": [-406, 0, -61], "mean_distance_from_an_empty_site_of_Si_to_its_neighbours_Å": [2.171, 2.186, 2.202]}, "charge_0": {"direction": ["[0 1 1]", null, "[0 1 -1]"], "change_in_formation_energy_meV": [-414, 0, -1], "mean_distance_from_an_empty_site_of_Si_to_its_neighbours_Å": [2.115, 2.127, 2.143]}, "charge_-1": {"direction": ["[0 1 1]", null, "[0 1 -1]"], "change_in_formation_energy_meV": [-347, 0, -12], "mean_distance_from_an_empty_site_of_Si_to_its_neighbours_Å": [2.093, 2.115, 2.13]}, "(+1/0)_above_the_valence_band_eV": [0.052, 0.169, 0.142], "(0/-1)_above_the_valence_band_eV": [0.876, 0.808, 0.797]}}, "run_times": ["r²SCAN relaxation and search for lower states of the perfect supercell, in the DFT code (256 atoms): 158 s on 16 vCPUs (AMD EPYC).", "r²SCAN relaxation, in the DFT code, 11 runs (254 atoms): 188 to 1,143 s each on 8 vCPUs (AMD EPYC, Intel Xeon).", "HSE06 relaxation and search for lower states of the perfect supercell, in the DFT code (256 atoms): 30 s on one H200.", "HSE06 relaxation and search for lower states, in the DFT code, 3 runs (254 atoms): 38 to 59 s each on one H200.", "HSE06 relaxations and searches for lower states under strain of the perfect supercell, in the DFT code, 3 runs (256 atoms): 59 to 105 s each on one H100.", "HSE06 relaxations and searches for lower states under strain of the perfect supercell, in the DFT code, 5 runs (256 atoms): 56 to 110 s each on one H200.", "HSE06 relaxations and searches for lower states under strain, in the DFT code, 3 runs (254 atoms): 237 to 253 s each on one H200.", "HSE06 relaxation, in the DFT code, 4 runs (254 atoms): 17 to 22 s each on one H200.", "DD-r²SCAN relaxation and search for lower states of the perfect supercell, in the DFT code (256 atoms): 47 s on one H200.", "DD-r²SCAN relaxation and search for lower states, in the DFT code, 3 runs (254 atoms): 59 to 98 s each on one H200.", "r²SCAN relaxation and search for lower states, in the DFT code, 3 runs (254 atoms): 308 to 1,265 s each on 16 vCPUs (Intel Xeon)."]}